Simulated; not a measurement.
{"material": "I-42d AgAlS₂(101) on P6₃/mmc MoS₂(0001)", "family": "junctions of semiconductors and insulators", "design": {"substrate": "MoS2", "film": "AgAlS2", "fit": 1}, "method": "One abrupt interface between two stoichiometric slabs in vacuum, at 0 K, with the film strained to the substrate. Indices are on the axes of each space group's standard setting. Each crystal was relaxed beforehand in r²SCAN+rVV10 in VASP. The learned potential PET-MAD ranked its faces and endings, and with D3 chose the arrangement, and but for magnetic metals and some other magnets set the film's thinning and inner displacements and each slab's far face, which DFT holds as they are. r²SCAN+rVV10 in our DFT code (PAW, 480 eV, dipole correction) relaxed up to 6 Å on each side of the interface, and the same atoms of each slab alone, for up to three pairs of endings. The values are those of the pair with the highest work of separation less the cost of its two cuts, which is the potential's less what the bare slabs gain in DFT. Band edges are those of the unstrained bulk crystals in HSE06, plus any spin–orbit shift from r²SCAN in VASP, lined up by the atoms' potentials in each slab's middle, and followed to the interface along any field there.", "check_against_measurements": {"summary": "The valence offsets were compared with published measurements on 103 pairs, whatever face was measured, and the conduction offsets on 40, many of them derived from measured gaps. They were 0.91 and 0.93 eV off (root mean square). Half of the valence offsets were within 0.38 eV, but 19 missed by over 1 eV, and the worst by 3.9 eV. Sorted afterwards, those with a face that is said to be made neutral by a partly filled plane, or with a warning of a field, did no better than predicting no change, and those with a gap of over 6 eV were about 1.2 eV off. The work and the dipole are unchecked. About a fifth of the library was added after this comparison: most of its magnets, ordered alloys and semimetals, every crystal of over 24 atoms, and those with Pr, Nd or a noble gas.", "properties": {"valence offset": {"bar": "missed, with a mean error in a change of 0.92 eV, against a bar of 0.35 and 1.76 for predicting no change", "least_change_taken_as_resolved": "0.95 eV"}, "conduction offset": {"bar": "missed, with a mean error in a change of 0.70 eV, against a bar of 0.35 and 1.42 for predicting no change", "least_change_taken_as_resolved": "0.95 eV"}}}, "known_limit": "Our DFT code often warns that a k-mesh, which is shifted off Γ, lacks the crystal's symmetry. For 107 bulk crystals with that warning, the HSE06 gaps were within 0.1 eV of VASP's. Its effect on the slabs is untested.", "warnings": ["Nothing tests how far the two crystals would react in time, or whether this interface could be grown. Other faces, endings or oxygen contents can give very different values."], "substrate": {"formula": "MoS2", "space_group": "P6_3/mmc", "lattice_lengths_A": [3.175, 3.175, 12.402], "face": "(0001)", "cells_in_the_ending": 1, "outer_planes_before_relaxing": "S, Mo at 1.6 Å", "on_the_relaxed_bare_face": "each element's outermost atom lies at a depth of 0.0 Å for S and 1.6 Å for Mo", "hse06_gap_eV": 1.45, "r2scan_rvv10_gap_without_spin_orbit_coupling_eV": 1.01, "spin_orbit_coupling_included": true, "bare_ionisation_energy_eV": 5.73, "bare_electron_affinity_eV": 4.29}, "film": {"formula": "AgAlS2", "space_group": "I-42d", "lattice_lengths_A": [5.707, 5.707, 10.278], "face": "(101)", "cells_in_the_ending": 1, "outer_planes_before_relaxing": "Ag, S at 0.6 Å, Ag at 1.2 Å, S at 2.1 Å", "on_the_relaxed_bare_face": "each element's outermost atom lies at a depth of 0.0 Å for S, 0.4 Å for Ag and 2.1 Å for Al", "note": "The lattice lengths are the unstrained crystal's, and the bare levels the strained film's.", "hse06_gap_eV": 3.19, "r2scan_rvv10_gap_without_spin_orbit_coupling_eV": 2.51, "spin_orbit_coupling_included": true, "bare_ionisation_energy_eV": 6.58, "bare_electron_affinity_eV": 3.39}, "fit": "3 cells of AgAlS₂(101) on 11 of MoS₂(0001), with [010] along [1-100], in 96.0 Å² and 228 atoms; the film is strained by −1.0% and −3.7% in the plane and +2.8% along its normal", "values": {"valence_offset_eV": -0.51, "conduction_offset_eV": 1.24, "work_of_separation_J_per_m2": 0.32, "shortest_distance_across_A": 2.67, "interface_dipole_eV": 0.34, "alignment": "straddling (type I), with the lower conduction edge in MoS₂ and the higher valence edge in MoS₂"}, "standard_errors": {}, "definitions": {"valence_offset_eV": "The film's valence edge less the substrate's.", "conduction_offset_eV": "The film's conduction edge less the substrate's.", "work_of_separation_J_per_m2": "The energy to part the interface into two relaxed slabs, with the film still strained.", "shortest_distance_across_A": "The shortest distance between an atom of the substrate and one of the film.", "interface_dipole_eV": "How far joining raises the film's levels against the substrate's, from where a common vacuum level puts them."}, "search": ["the learned potential PET-MAD, with D3's dispersion, relaxed 32 placings of 2 pairs of endings, and has a work of separation of 0.35 J/m² for this one", "MoS₂ ends, before relaxing and in one cell of its face, in S, Mo at 1.6 Å", "AgAlS₂ ends, before relaxing and in one cell of its face, in Ag, S at 0.6 Å, Ag at 1.2 Å, S at 2.1 Å"], "other_endings": ["in the same DFT with AgAlS₂ ending in S, Al at 0.4 Å, S at 1.0 Å, Al at 1.7 Å, which ranks 0.09 J/m² behind: valence offset −1.20 eV, conduction offset +0.54 eV, dipole −0.01 eV and work of separation 0.23 J/m², with a bare ionisation energy of 6.93 eV for AgAlS₂ and S–S nearest across (its joined cell's furthest atom, of Al, moved 0.71 Å)"], "bonding": "shortest distance across 2.67 Å (Ag–S, the film's atom first); contacts within 1.17 times their covalent radii and 0.7 Å of both atoms' shortest: Ag–S 2.1 per nm² at 2.67–2.77 Å", "structure": {"cell_A": [[0.0, 5.499, 0.0], [-17.461, -2.749, 0.0], [0.0, 0.0, 57.6]], "symbols": "S Mo S S Mo S S Mo S S Mo S S Mo S S Mo S S Mo S S Mo S S Mo S S Mo S S Mo S S Mo S S Mo S S Mo S S Mo S S Mo S S Mo S S Mo S S Mo S S Mo S S Mo S S Mo S S Mo S S Mo S S Mo S S Mo S S Mo S S Mo S S Mo S S Mo S S Mo S S Mo S S Mo S S Mo S S Mo S S Mo S S Mo S S Mo S S Mo S S Mo S S Mo S S Mo S S Mo S S Mo S S Al S Al S Ag S Ag S Al S Al S Ag S Ag S Al S Al S Ag S Ag S Al S Al S Ag S Ag S Al S Al S Ag S Ag S Al S Al S Ag S Ag S Al S Al S Ag S Ag S Al S Al S Ag S Ag S Al S Al S Ag S Ag S Al S Al S Ag S Ag S Al S Al S Ag S Ag S Al S Al S Ag S Ag", "substrate_atoms": 132, "positions_from_the_learned_potential_A": [[-14.29, 0.92, 7.04], [-15.88, 1.83, 8.6], [-14.29, 0.92, 10.15], [-15.87, 1.83, 13.2], [-14.29, 0.92, 14.76], [-15.87, 1.83, 16.32], [-14.29, 0.92, 19.41], [-15.87, 1.83, 20.96], [-14.29, 0.92, 22.52], [-15.87, 1.83, 25.55], [-14.28, 0.92, 27.1], [-15.86, 1.82, 28.65], [-11.11, 0.92, 7.04], [-12.7, 1.83, 8.6], [-11.11, 0.92, 10.15], [-12.7, 1.83, 13.2], [-11.11, 0.92, 14.76], [-12.7, 1.83, 16.32], [-11.11, 0.92, 19.41], [-12.7, 1.83, 20.96], [-11.11, 0.92, 22.52], [-12.7, 1.83, 25.54], [-11.11, 0.9, 27.1], [-12.69, 1.83, 28.66], [-12.7, -1.83, 7.04], [-14.29, -0.92, 8.6], [-12.7, -1.83, 10.15], [-14.29, -0.92, 13.2], [-12.7, -1.83, 14.76], [-14.29, -0.92, 16.32], [-12.7, -1.83, 19.41], [-14.29, -0.92, 20.96], [-12.7, -1.83, 22.52], [-14.29, -0.92, 25.56], [-12.69, -1.85, 27.1], [-14.28, -0.91, 28.68], [-7.94, 0.92, 7.04], [-9.53, 1.83, 8.6], [-7.94, 0.92, 10.15], [-9.52, 1.83, 13.2], [-7.94, 0.92, 14.76], [-9.52, 1.83, 16.32], [-7.94, 0.92, 19.41], [-9.52, 1.83, 20.96], [-7.94, 0.92, 22.52], [-9.52, 1.82, 25.54], [-7.93, 0.91, 27.09], [-9.51, 1.84, 28.64], [-9.53, 3.67, 7.04], [-11.11, -0.92, 8.6], [-9.53, 3.67, 10.15], [-11.11, -0.92, 13.2], [-9.52, 3.67, 14.76], [-11.11, -0.92, 16.32], [-9.52, 3.67, 19.41], [-11.11, -0.92, 20.96], [-9.52, 3.67, 22.52], [-11.11, -0.92, 25.53], [-9.51, 3.67, 27.08], [-11.1, -0.95, 28.63], [-4.76, 0.92, 7.04], [-6.35, 1.83, 8.6], [-4.76, 0.92, 10.15], [-6.35, 1.83, 13.2], [-4.76, 0.92, 14.76], [-6.35, 1.83, 16.32], [-4.76, 0.92, 19.41], [-6.35, 1.83, 20.96], [-4.76, 0.92, 22.52], [-6.34, 1.83, 25.53], [-4.76, 0.93, 27.09], [-6.35, 1.82, 28.64], [-6.35, 3.67, 7.04], [-7.94, -0.92, 8.6], [-6.35, 3.67, 10.15], [-7.94, -0.92, 13.2], [-6.35, 3.67, 14.76], [-7.94, -0.92, 16.32], [-6.35, 3.67, 19.41], [-7.94, -0.92, 20.96], [-6.35, 3.67, 22.52], [-7.93, -0.92, 25.53], [-6.35, 3.66, 27.09], [-7.93, -0.92, 28.65], [-1.59, 0.92, 7.04], [-3.18, 1.83, 8.6], [-1.59, 0.92, 10.15], [-3.17, 1.83, 13.2], [-1.59, 0.92, 14.76], [-3.17, 1.83, 16.32], [-1.59, 0.92, 19.41], [-3.17, 1.83, 20.96], [-1.59, 0.92, 22.52], [-3.16, 1.84, 25.54], [-1.59, 0.92, 27.11], [-3.17, 1.83, 28.66], [-3.18, 3.67, 7.04], [-4.76, 4.58, 8.6], [-3.18, 3.67, 10.15], [-4.76, 4.58, 13.2], [-3.17, 3.67, 14.76], [-4.76, 4.58, 16.32], [-3.17, 3.67, 19.41], [-4.76, 4.58, 20.96], [-3.17, 3.67, 22.52], [-4.75, 4.58, 25.54], [-3.17, 3.67, 27.1], [-4.75, 4.6, 28.64], [-15.88, -1.83, 7.04], [-0.0, 1.83, 8.6], [-15.88, -1.83, 10.15], [-0.0, 1.83, 13.2], [-15.87, -1.83, 14.76], [-0.0, 1.83, 16.32], [-15.87, -1.83, 19.41], [-0.0, 1.83, 20.96], [-15.87, -1.83, 22.52], [-17.46, -0.92, 25.55], [-15.88, -1.84, 27.12], [-0.01, 1.84, 28.66], [-0.0, 3.67, 7.04], [-1.59, 4.58, 8.6], [-0.0, 3.67, 10.15], [-1.59, 4.58, 13.2], [-0.0, 3.67, 14.76], [-1.59, 4.58, 16.32], [-0.0, 3.67, 19.41], [-1.59, 4.58, 20.96], [-0.0, 3.67, 22.52], [-1.58, 4.59, 25.55], [-17.46, 0.92, 27.1], [-1.59, 4.59, 28.67], [-6.61, 0.85, 50.56], [-4.98, 1.8, 49.54], [-3.0, 0.92, 49.77], [-1.35, 2.18, 48.96], [-5.36, 3.64, 48.4], [-3.43, -0.36, 47.66], [-1.78, 3.28, 47.01], [-5.78, 2.17, 46.4], [-3.86, 0.78, 45.47], [-2.16, 2.18, 45.09], [-6.19, 3.75, 44.42], [-4.4, -0.57, 43.77], [-2.69, 3.54, 43.39], [-6.63, 2.21, 42.47], [-4.8, 0.56, 41.86], [-2.99, 2.22, 41.26], [-6.94, 3.53, 40.34], [-5.23, -0.57, 39.96], [-3.45, 3.75, 39.29], [-1.66, 4.93, 38.64], [-5.77, 0.79, 38.26], [-3.89, 2.21, 37.34], [-2.06, 0.56, 36.73], [-6.02, -0.56, 36.15], [-4.15, 3.53, 35.2], [-2.44, 4.92, 34.82], [-6.44, 0.99, 34.19], [-4.66, 2.19, 33.45], [-2.83, 0.89, 33.16], [-6.45, -0.82, 32.48], [-5.14, 2.91, 31.43], [-3.63, 4.75, 31.59], [-0.79, 3.6, 50.56], [-16.62, 1.8, 49.54], [-14.64, 0.92, 49.77], [-12.99, 2.18, 48.96], [-17.0, -1.85, 48.4], [-15.07, -0.36, 47.66], [-13.42, 3.28, 47.01], [-17.42, 2.17, 46.4], [-15.5, 0.78, 45.47], [-13.8, 2.18, 45.09], [-0.37, 1.0, 44.42], [-16.04, -0.57, 43.77], [-14.33, -1.96, 43.39], [-0.81, 4.96, 42.47], [-16.44, 0.56, 41.86], [-14.63, 2.22, 41.26], [-1.12, 0.78, 40.34], [-16.87, -0.57, 39.96], [-15.09, -1.75, 39.29], [-13.3, -0.57, 38.64], [-17.41, 0.79, 38.26], [-15.53, 2.21, 37.34], [-13.7, 0.56, 36.73], [-0.17, 2.14, 36.16], [-15.76, -2.0, 35.2], [-14.09, -0.59, 34.82], [-0.61, 3.75, 34.25], [-16.32, 2.18, 33.44], [-14.58, 0.76, 33.09], [-0.54, 2.02, 32.53], [-16.82, -2.53, 31.46], [-15.08, -0.81, 31.22], [-12.43, -1.9, 50.56], [-10.8, -0.95, 49.54], [-8.82, 3.67, 49.77], [-7.17, -0.57, 48.96], [-11.18, 0.89, 48.4], [-9.25, 2.39, 47.66], [-7.6, 0.53, 47.01], [-11.6, -0.58, 46.4], [-9.68, 3.53, 45.47], [-7.98, -0.57, 45.09], [-12.01, 1.0, 44.42], [-10.22, 2.18, 43.77], [-8.51, 0.79, 43.39], [-12.45, -0.54, 42.47], [-10.62, 3.3, 41.86], [-8.81, -0.53, 41.26], [-12.76, 0.78, 40.34], [-11.05, 2.18, 39.96], [-9.27, 1.0, 39.29], [-7.48, 2.18, 38.64], [-11.59, 3.54, 38.26], [-9.71, -0.54, 37.34], [-7.88, 3.3, 36.73], [-11.81, 2.13, 36.19], [-9.93, 0.77, 35.2], [-8.24, 2.18, 34.8], [-12.25, -1.75, 34.28], [-10.51, -0.55, 33.46], [-8.71, 3.61, 33.12], [-12.35, 1.96, 32.62], [-11.12, 0.19, 31.49], [-9.63, 2.08, 31.48]], "relaxed_positions_A": [[-14.29, 0.92, 7.04], [-15.88, 1.83, 8.6], [-14.29, 0.92, 10.15], [-15.87, 1.83, 13.2], [-14.29, 0.92, 14.76], [-15.87, 1.83, 16.32], [-14.29, 0.92, 19.41], [-15.87, 1.83, 20.96], [-14.29, 0.92, 22.52], [-15.87, 1.84, 25.57], [-14.28, 0.92, 27.12], [-15.86, 1.82, 28.68], [-11.11, 0.92, 7.04], [-12.7, 1.83, 8.6], [-11.11, 0.92, 10.15], [-12.7, 1.83, 13.2], [-11.11, 0.92, 14.76], [-12.7, 1.83, 16.32], [-11.11, 0.92, 19.41], [-12.7, 1.83, 20.96], [-11.11, 0.92, 22.52], [-12.69, 1.83, 25.57], [-11.1, 0.91, 27.13], [-12.69, 1.83, 28.69], [-12.7, -1.83, 7.04], [-14.29, -0.92, 8.6], [-12.7, -1.83, 10.15], [-14.29, -0.92, 13.2], [-12.7, -1.83, 14.76], [-14.29, -0.92, 16.32], [-12.7, -1.83, 19.41], [-14.29, -0.92, 20.96], [-12.7, -1.83, 22.52], [-14.29, -0.92, 25.58], [-12.7, -1.84, 27.13], [-14.29, -0.91, 28.71], [-7.94, 0.92, 7.04], [-9.53, 1.83, 8.6], [-7.94, 0.92, 10.15], [-9.52, 1.83, 13.2], [-7.94, 0.92, 14.76], [-9.52, 1.83, 16.32], [-7.94, 0.92, 19.41], [-9.52, 1.83, 20.96], [-7.94, 0.92, 22.52], [-9.53, 1.83, 25.56], [-7.93, 0.92, 27.11], [-9.51, 1.85, 28.68], [-9.53, 3.67, 7.04], [-11.11, -0.92, 8.6], [-9.53, 3.67, 10.15], [-11.11, -0.92, 13.2], [-9.52, 3.67, 14.76], [-11.11, -0.92, 16.32], [-9.52, 3.67, 19.41], [-11.11, -0.92, 20.96], [-9.52, 3.67, 22.52], [-11.11, -0.92, 25.56], [-9.51, 3.67, 27.1], [-11.1, -0.94, 28.65], [-4.76, 0.92, 7.04], [-6.35, 1.83, 8.6], [-4.76, 0.92, 10.15], [-6.35, 1.83, 13.2], [-4.76, 0.92, 14.76], [-6.35, 1.83, 16.32], [-4.76, 0.92, 19.41], [-6.35, 1.83, 20.96], [-4.76, 0.92, 22.52], [-6.34, 1.84, 25.55], [-4.76, 0.93, 27.11], [-6.36, 1.83, 28.66], [-6.35, 3.67, 7.04], [-7.94, -0.92, 8.6], [-6.35, 3.67, 10.15], [-7.94, -0.92, 13.2], [-6.35, 3.67, 14.76], [-7.94, -0.92, 16.32], [-6.35, 3.67, 19.41], [-7.94, -0.92, 20.96], [-6.35, 3.67, 22.52], [-7.92, -0.92, 25.55], [-6.34, 3.67, 27.12], [-7.93, -0.91, 28.67], [-1.59, 0.92, 7.04], [-3.18, 1.83, 8.6], [-1.59, 0.92, 10.15], [-3.17, 1.83, 13.2], [-1.59, 0.92, 14.76], [-3.17, 1.83, 16.32], [-1.59, 0.92, 19.41], [-3.17, 1.83, 20.96], [-1.59, 0.92, 22.52], [-3.16, 1.84, 25.57], [-1.58, 0.92, 27.13], [-3.17, 1.84, 28.69], [-3.18, 3.67, 7.04], [-4.76, 4.58, 8.6], [-3.18, 3.67, 10.15], [-4.76, 4.58, 13.2], [-3.17, 3.67, 14.76], [-4.76, 4.58, 16.32], [-3.17, 3.67, 19.41], [-4.76, 4.58, 20.96], [-3.17, 3.67, 22.52], [-4.75, 4.59, 25.56], [-3.17, 3.67, 27.13], [-4.76, 4.61, 28.66], [-15.88, -1.83, 7.04], [-0.0, 1.83, 8.6], [-15.88, -1.83, 10.15], [0.0, 1.83, 13.2], [-15.87, -1.83, 14.76], [0.0, 1.83, 16.32], [-15.87, -1.83, 19.41], [0.0, 1.83, 20.96], [-15.87, -1.83, 22.52], [-17.46, -0.91, 25.58], [-15.87, -1.83, 27.14], [-0.0, 1.85, 28.68], [-0.0, 3.67, 7.04], [-1.59, 4.58, 8.6], [-0.0, 3.67, 10.15], [-1.59, 4.58, 13.2], [0.0, 3.67, 14.76], [-1.59, 4.58, 16.32], [0.0, 3.67, 19.41], [-1.59, 4.58, 20.96], [0.0, 3.67, 22.52], [-1.58, 4.59, 25.58], [-17.46, 0.92, 27.13], [-1.59, 4.59, 28.7], [-6.61, 0.85, 50.57], [-4.98, 1.8, 49.55], [-3.0, 0.92, 49.78], [-1.35, 2.18, 48.97], [-5.36, 3.64, 48.41], [-3.43, -0.36, 47.67], [-1.78, 3.28, 47.02], [-5.78, 2.17, 46.41], [-3.86, 0.78, 45.48], [-2.16, 2.17, 45.1], [-6.19, 3.74, 44.43], [-4.4, -0.57, 43.78], [-2.69, 3.54, 43.4], [-6.63, 2.2, 42.48], [-4.8, 0.55, 41.87], [-2.99, 2.22, 41.27], [-6.94, 3.53, 40.35], [-5.23, -0.57, 39.97], [-3.45, 3.74, 39.3], [-1.66, 4.92, 38.65], [-5.77, 0.79, 38.27], [-3.89, 2.2, 37.35], [-2.06, 0.55, 36.74], [-6.02, -0.57, 36.17], [-4.14, 3.53, 35.2], [-2.43, 4.92, 34.83], [-6.43, 0.99, 34.2], [-4.66, 2.18, 33.47], [-2.82, 0.88, 33.16], [-6.47, -0.8, 32.5], [-5.15, 2.91, 31.44], [-3.67, 4.77, 31.61], [-0.79, 3.6, 50.57], [-16.62, 1.8, 49.55], [-14.64, 0.92, 49.78], [-12.99, 2.18, 48.97], [-17.0, -1.86, 48.41], [-15.07, -0.36, 47.67], [-13.42, 3.28, 47.02], [-17.42, 2.17, 46.41], [-15.5, 0.78, 45.48], [-13.8, 2.17, 45.1], [-0.37, 0.99, 44.43], [-16.04, -0.57, 43.78], [-14.33, -1.96, 43.4], [-0.81, 4.95, 42.48], [-16.44, 0.55, 41.87], [-14.63, 2.22, 41.27], [-1.12, 0.78, 40.35], [-16.87, -0.57, 39.97], [-15.09, -1.76, 39.3], [-13.3, -0.57, 38.65], [-17.41, 0.79, 38.27], [-15.53, 2.2, 37.35], [-13.7, 0.55, 36.74], [-0.16, 2.14, 36.18], [-15.76, -2.01, 35.2], [-14.08, -0.58, 34.83], [-0.61, 3.75, 34.26], [-16.31, 2.18, 33.45], [-14.57, 0.77, 33.09], [-0.56, 2.05, 32.52], [-16.83, -2.52, 31.47], [-15.08, -0.82, 31.25], [-12.43, -1.9, 50.57], [-10.8, -0.95, 49.55], [-8.82, 3.66, 49.78], [-7.17, -0.57, 48.97], [-11.18, 0.89, 48.41], [-9.25, 2.39, 47.67], [-7.6, 0.53, 47.02], [-11.6, -0.58, 46.41], [-9.68, 3.53, 45.48], [-7.98, -0.57, 45.1], [-12.01, 0.99, 44.43], [-10.22, 2.17, 43.78], [-8.51, 0.79, 43.4], [-12.45, -0.55, 42.48], [-10.62, 3.3, 41.87], [-8.81, -0.53, 41.27], [-12.76, 0.78, 40.35], [-11.05, 2.17, 39.97], [-9.27, 0.99, 39.3], [-7.48, 2.17, 38.65], [-11.59, 3.54, 38.27], [-9.71, -0.55, 37.35], [-7.88, 3.3, 36.74], [-11.8, 2.12, 36.2], [-9.92, 0.77, 35.2], [-8.24, 2.18, 34.81], [-12.24, -1.75, 34.3], [-10.51, -0.56, 33.47], [-8.72, 3.58, 33.1], [-12.35, 2.0, 32.62], [-11.15, 0.19, 31.51], [-9.63, 2.07, 31.43]], "largest_force_eV_per_A": 0.063}, "run_times": ["structure search with the learned potential PET-MAD and D3 (228 atoms): 364 s on 16 vCPUs (AMD EPYC).", "r²SCAN+rVV10 potentials and edges of a bulk crystal in our DFT code, 2 runs (6 to 8 atoms): 5 s each on 16 vCPUs (AMD EPYC, Intel Xeon).", "HSE06 band edges of a bulk crystal in our DFT code, 2 runs (6 to 8 atoms): 6 to 9 s each on 16 vCPUs (AMD EPYC).", "r²SCAN+rVV10 relaxation of a slab in our DFT code, 5 runs (96 to 228 atoms): 115 to 976 s each on 16 vCPUs (Intel Xeon).", "r²SCAN+rVV10 single point of a slab in our DFT code, 5 runs (96 to 228 atoms): 56 to 437 s each on 16 vCPUs (AMD EPYC, Intel Xeon)."]}